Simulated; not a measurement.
{"title": "Sc (adatom) + Ga (top layer) → Sc (top layer) + Ga (adatom), on GaN(10-10)", "sort": "incorporation of an adatom", "process": "epitaxy on GaN from the vapour, or its doping, pretreatment or contamination", "equation": "Sc (adatom) + Ga (top layer) → Sc (top layer) + Ga (adatom)", "surface": "GaN(10-10): the unreconstructed m-plane. It is clean.", "series": [{"series": "incorporation of an adatom, as the dopant changes (its sublattice: cation sites; crystal: GaN; face: (10-10); cover: none)", "what_changes": "the dopant", "here": "Sc"}, {"series": "incorporation of an adatom, as the crystal changes (dopant: Sc; its sublattice: cation sites; face: (10-10); cover: none)", "what_changes": "the crystal", "here": "GaN"}, {"series": "incorporation of an adatom, as the face changes (dopant: Sc; its sublattice: cation sites; crystal: GaN; cover: none)", "what_changes": "the face", "here": "(10-10)"}], "method": {"slab": "The slab has 6 atomic layers, and was built at the bulk's r²SCAN+rVV10 lattice constants. Its lowest two layers are held, as is the underside's ending of H. The top's reconstruction and cover were chosen, and weren't tested against others. For this record DFT relaxed all but the 48 held atoms of the slab's 113 (Ga₄₈ScN₄₈H₁₆), in a periodic cell of 12.71 by 10.35 Å at 90° (1.32 nm²) that is 22.5 Å high.", "dft": "Plane-wave PAW DFT in our DFT code, with a cutoff of 510 eV (around which the plane waves fade out), a 2×2 mesh of k-points shifted from Γ by 0.5 and 0.5 of a step, Gaussian smearing of 0.02 eV and a dipole correction. Structures were converged on r²SCAN+rVV10's own forces, to 0.03 eV/Å unless a doubt says otherwise, by our optimiser, in which a learned potential only chooses the next point. Each energy is then a single point with a search for lower electronic states, magnetic ones included. The values in HSE06-D3(BJ), rev-vdW-DF2 and RPBE are such single points on r²SCAN+rVV10's structures, and not those methods' own minima or saddles. RPBE has no dispersion term, so can put a state that dispersion binds, as it does a large adsorbed molecule, far too high.", "search": "Where a state's sites or forms were searched, that was done with the potential PET-MAD (PET-MAD-S 1.6, learned from r²SCAN without spin), with D3(BJ) added. DFT relaxed the lowest few, and its lowest is given, passing over any that were seen to have split or swapped atoms. A lower form may exist.", "warnings": "The optimiser's points go through the program's interface for dynamics, which can warn of a trajectory's energy whenever the search jumps to an unrelated structure. A real change of electronic state at a given structure shows against its single point, and is then listed as a doubt."}, "known_errors": ["This sort of energy hasn't been checked against measurements.", "On our structures, mostly of non-metals, VASP's single points repeated 133 of r²SCAN+rVV10's barriers to 0.008 eV on average (1% of their mean size), and 159 reaction energies to 0.012 eV (1%). A finer k-mesh moved such values by under 0.01 eV on average (under 1%), and by 0.17 eV at most.", "Energies are electronic ones, extrapolated to no smearing, with no zero-point, thermal or entropy terms and no spin–orbit coupling. They hold for this slab and coverage, and the slab's size wasn't varied for this case."], "values": [{"quantity": "incorporation energy", "definition": "The change in energy as an adatom of Sc and one Ga atom of the top layer swap roles, which is negative where that is favoured. Each adatom is in the lowest place that was found near the site, other than those in which it enters the lattice, which can be lower. No path between the two was calculated.", "eV": {"r²SCAN+rVV10": -1.64, "HSE06-D3(BJ)": -1.75, "rev-vdW-DF2": -1.63, "RPBE": -1.68}, "agreement": "The slab's 3 methods with dispersion agree on the sign, and span 0.12 eV, or 7% of r²SCAN+rVV10's value. RPBE, without dispersion, has the same sign as r²SCAN+rVV10."}], "states": {"about": "All of these are r²SCAN+rVV10's, unless a key names another method. An atom's number is its place in the cell, and a bonded neighbour is any atom within about 1.3 times the sum of the covalent radii, which at a saddle can be a mere contact. Atoms' moments are Hirshfeld's. A slab's gap and edges are those of the whole thin slab at its k-points, surface states and underside included, so they aren't the material's own. Those points omit Γ, so they can overstate even the slab's gap, and serve only to compare states. The dipole is the whole cell's, and is positive where its positive end is on top.", "each": [{"state": "Sc as an adatom", "formula": "Ga₄₈ScN₄₈H₁₆", "forms_relaxed_by_dft": 4, "bonded_neighbours_Å": {"Sc113": "N6 1.91, N7 2.17", "Ga2": "N22 2.01, N23 2.02, N6 2.17"}, "bader_charges_e": {"Sc113": 1.46, "Ga2": 0.75}, "moments_muB": {"cell": 1.0, "Ga10": 0.32, "Sc113": 0.28}, "gap_eV": {"r²SCAN+rVV10": 0.91, "HSE06-D3(BJ)": 1.24}, "band_edges_from_the_vacuum_eV": {"r²SCAN+rVV10": {"highest_filled": -3.85, "lowest_empty": -2.94}, "HSE06-D3(BJ)": {"highest_filled": -3.9, "lowest_empty": -2.66}}, "dipole_e_Å": 0.55, "positions_Å": "Ga2 4.82 2.46 14.16; N6 4.84 4.61 13.86; N7 7.79 4.51 14.03; N22 3.24 1.92 13.06; N23 6.32 1.89 12.93; Sc113 6.05 4.57 15.33"}, {"state": "Sc in the top layer, and the Ga atom that it displaced as an adatom nearby", "formula": "Ga₄₈ScN₄₈H₁₆", "forms_relaxed_by_dft": 4, "bonded_neighbours_Å": {"Ga113": "N6 2.00, Ga10 2.77, Ga26 3.07, Ga27 3.07", "Sc2": "N22 2.04, N23 2.04, N6 2.05"}, "bader_charges_e": {"Ga113": 0.38, "Sc2": 1.89}, "moments_muB": {"cell": 1.0, "Ga113": 0.4, "Ga10": 0.24}, "gap_eV": {"r²SCAN+rVV10": 1.05, "HSE06-D3(BJ)": 1.39}, "band_edges_from_the_vacuum_eV": {"r²SCAN+rVV10": {"highest_filled": -4.44, "lowest_empty": -3.39}, "HSE06-D3(BJ)": {"highest_filled": -4.51, "lowest_empty": -3.12}}, "dipole_e_Å": 0.33, "positions_Å": "Sc2 4.77 2.42 14.13; N6 4.77 4.47 13.95; Ga10 4.77 7.85 14.00; N22 3.16 1.91 12.99; N23 6.37 1.91 12.99; Ga26 3.17 5.14 13.03; Ga27 6.36 5.14 13.03; Ga113 4.76 5.60 15.61"}]}, "run_times": ["relaxations with the learned potential PET-MAD and D3(BJ), 2 runs (113 atoms): 180 to 181 s each on 8 vCPUs (AMD EPYC).", "r²SCAN+rVV10 relaxation in our DFT code, with the learned potential PET-MAD choosing the steps, 8 runs (113 atoms): 416 to 1,028 s each on 16 vCPUs (AMD EPYC, Intel Xeon).", "r²SCAN+rVV10 single point in our DFT code, with a search for lower electronic states, 8 runs (113 atoms): 189 to 413 s each on 16 vCPUs (AMD EPYC, Intel Xeon).", "rev-vdW-DF2 single point in our DFT code, with a search for lower electronic states, 2 runs (113 atoms): 172 to 206 s each on 16 vCPUs (AMD EPYC).", "RPBE single point in our DFT code, with a search for lower electronic states, 2 runs (113 atoms): 85 to 127 s each on 16 vCPUs (AMD EPYC).", "HSE06-D3(BJ) single point in our DFT code, with a search for lower electronic states, 2 runs (113 atoms): 24 to 29 s each on one H200."]}